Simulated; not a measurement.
{"material": "amorphous Si₇₃La₂₇ oxynitride with 38% N", "family": "silicate, aluminate and oxynitride glasses", "design": {"Al": 0, "Mg": 0, "Sr": 0, "La": 27, "Y": 0, "Sc": 0, "Ta": 0, "Ti": 0, "nitrogen": 38}, "nominal_atomic_percent": {"Si": 28.43, "La": 10.52, "O": 37.85, "N": 23.2}, "method": "One small cell of this glass, which a learned potential quenched from the melt. r²SCAN in the DFT code relaxed the atoms without spin, in a cell whose volume the potential had set, and HSE06 was run on the result. A gap lies between a cell's highest filled and lowest empty levels at Γ, so tail and defect states count. The formation energy is from the elements' crystals and O₂ and N₂ molecules, with no correction. The quench is many orders of magnitude faster than any real melt's, and the glass has no hydrogen or pores, so a deposited film may be denser or lighter. This composition may crystallise, unmix or lose nitrogen when it is really melted.", "check_against_measurements": "None of these values has been checked against measurements.", "atoms_in_the_cell": {"La": 8, "N": 18, "O": 31, "Si": 23}, "shows_crystalline_order": false, "formation_energy_ev_per_atom": -2.416, "r2scan_gap_ev": 3.374, "hse06_gap_ev": 4.421, "relaxation": {"converged": true, "steps": 7, "energy_change_ev": -0.123, "largest_force_left_ev_per_angstrom": 0.028}, "structure_from_the_learned_potential": {"cubic_cell_side_angstrom": 10.269, "positions_angstrom": {"La": [[7.215, 7.929, 8.681], [0.891, 1.574, 2.412], [8.016, 4.31, 7.913], [7.177, 0.164, 2.292], [1.646, 2.247, 8.035], [6.397, 3.948, 4.524], [5.971, 0.858, 6.622], [4.484, 2.645, 0.412]], "N": [[2.672, 8.214, 5.953], [10.095, 1.148, 6.726], [0.161, 6.203, 5.517], [5.291, 7.514, 5.376], [1.449, 5.509, 9.568], [9.777, 6.572, 0.989], [3.453, 8.312, 3.161], [2.111, 10.024, 1.349], [0.753, 8.674, 4.601], [8.374, 7.988, 4.551], [0.243, 8.447, 9.98], [3.761, 6.143, 7.428], [9.279, 0.709, 4.054], [2.635, 0.517, 4.224], [4.906, 8.779, 7.853], [3.43, 2.894, 2.861], [1.638, 4.306, 6.956], [8.694, 1.679, 0.982]], "O": [[2.816, 5.096, 1.607], [0.027, 3.262, 4.974], [8.853, 5.457, 3.358], [0.381, 4.182, 1.662], [4.572, 0.502, 2.367], [7.802, 5.502, 5.68], [2.004, 4.795, 4.209], [4.455, 0.951, 8.922], [4.421, 5.554, 3.551], [4.016, 4.041, 8.906], [8.109, 4.46, 1.105], [6.1, 7.666, 3.083], [10.07, 8.72, 7.084], [7.695, 9.636, 6.855], [9.069, 6.357, 8.678], [6.754, 2.959, 9.745], [4.458, 9.091, 0.393], [5.662, 3.969, 6.799], [8.681, 0.25, 8.822], [9.628, 2.836, 8.913], [6.481, 2.625, 2.11], [6.453, 9.896, 4.499], [6.216, 5.769, 8.554], [5.048, 1.917, 4.76], [7.817, 8.588, 0.595], [9.546, 9.15, 2.333], [2.461, 9.557, 8.922], [7.86, 2.44, 5.759], [0.605, 0.843, 9.885], [1.233, 6.982, 7.76], [2.073, 2.948, 0.19]], "Si": [[4.925, 4.958, 7.91], [9.573, 9.26, 4.031], [9.353, 5.212, 1.823], [3.61, 9.46, 1.823], [2.169, 5.611, 7.936], [8.897, 6.325, 4.792], [1.383, 9.668, 10.151], [9.387, 1.851, 5.369], [3.144, 4.527, 3.114], [9.353, 8.202, 0.998], [6.665, 8.295, 4.582], [9.341, 1.451, 9.714], [0.194, 6.74, 9.483], [0.907, 7.774, 6.202], [2.412, 9.116, 4.466], [1.673, 4.465, 0.61], [3.898, 1.474, 3.678], [7.556, 2.948, 0.898], [0.94, 4.634, 5.446], [4.643, 7.213, 3.751], [4.132, 7.7, 6.719], [9.231, 10.09, 7.273], [4.101, 9.622, 9.086]]}}, "structure_relaxed_by_dft": {"cubic_cell_side_angstrom": 10.269, "positions_angstrom": {"La": [[7.221, 7.923, 8.712], [0.904, 1.563, 2.412], [8.043, 4.329, 7.881], [7.196, 0.173, 2.316], [1.592, 2.261, 7.992], [6.372, 3.97, 4.503], [5.936, 0.809, 6.606], [4.495, 2.637, 0.386]], "N": [[2.667, 8.222, 5.969], [10.076, 1.128, 6.704], [0.155, 6.219, 5.518], [5.271, 7.498, 5.386], [1.445, 5.51, 9.563], [9.739, 6.579, 0.967], [3.474, 8.337, 3.193], [2.132, 10.015, 1.352], [0.76, 8.701, 4.612], [8.378, 8.002, 4.538], [0.256, 8.455, 9.988], [3.747, 6.14, 7.453], [9.259, 0.717, 4.045], [2.627, 0.541, 4.238], [4.909, 8.763, 7.859], [3.437, 2.889, 2.866], [1.607, 4.335, 6.948], [8.708, 1.684, 0.98]], "O": [[2.813, 5.099, 1.608], [10.25, 3.272, 4.99], [8.898, 5.462, 3.359], [0.378, 4.196, 1.639], [4.585, 0.5, 2.369], [7.776, 5.533, 5.629], [1.952, 4.772, 4.187], [4.577, 0.906, 8.947], [4.373, 5.546, 3.593], [4.042, 3.999, 8.856], [8.1, 4.453, 1.149], [6.107, 7.583, 3.11], [10.044, 8.713, 7.068], [7.675, 9.616, 6.865], [9.066, 6.354, 8.671], [6.774, 2.992, 9.751], [4.466, 9.068, 0.412], [5.674, 4.006, 6.768], [8.686, 0.235, 8.832], [9.625, 2.816, 8.909], [6.497, 2.604, 2.106], [6.421, 9.849, 4.491], [6.22, 5.776, 8.54], [5.076, 1.9, 4.736], [7.837, 8.641, 0.612], [9.576, 9.161, 2.338], [2.493, 9.608, 8.926], [7.835, 2.44, 5.753], [0.619, 0.847, 9.918], [1.219, 7.0, 7.771], [2.085, 2.965, 0.168]], "Si": [[4.93, 4.963, 7.897], [9.581, 9.265, 4.03], [9.352, 5.223, 1.818], [3.631, 9.453, 1.837], [2.153, 5.629, 7.937], [8.907, 6.347, 4.777], [1.405, 9.671, 10.144], [9.357, 1.857, 5.369], [3.113, 4.517, 3.11], [9.368, 8.213, 1.009], [6.66, 8.255, 4.582], [9.355, 1.436, 9.723], [0.2, 6.749, 9.476], [0.907, 7.783, 6.207], [2.415, 9.126, 4.476], [1.673, 4.469, 0.607], [3.912, 1.469, 3.674], [7.568, 2.948, 0.901], [0.905, 4.643, 5.438], [4.629, 7.2, 3.767], [4.13, 7.689, 6.731], [9.208, 10.078, 7.278], [4.13, 9.608, 9.104]]}}, "run_times": ["a learned potential's quench at 7 K/ps in LAMMPS, 4 melts to a run, 4 runs (398 to 403 atoms): 3,408 to 3,548 s each on 4 vCPUs (Intel Xeon).", "a learned potential's quench of 6 small cells in LAMMPS (82 atoms): 310 s on 4 vCPUs (AMD EPYC).", "r²SCAN relaxation, 6 runs (77 to 82 atoms): 46 to 89 s each on 16 vCPUs (AMD EPYC).", "r²SCAN single point, 6 runs (77 to 82 atoms): 6 to 20 s each on 16 vCPUs (AMD EPYC).", "HSE06 single point, 6 runs (77 to 82 atoms): 14 to 23 s each on 16 vCPUs (AMD EPYC, Intel Xeon)."]}